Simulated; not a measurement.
{"material": "Pm-3m ZrRh₃(111) on P6₃/mmc MoTe₂(0001)", "family": "metals on semiconductors and insulators", "design": {"substrate": "MoTe2", "film": "ZrRh3", "fit": 1}, "method": "One abrupt interface between two stoichiometric slabs in vacuum, at 0 K, with the film strained to the substrate. Indices are on the axes of each space group's standard setting. Each crystal was relaxed beforehand in r²SCAN+rVV10 in VASP. The learned potential PET-MAD ranked its faces and endings, and with D3 chose the arrangement, and but for magnetic metals and some other magnets set the film's thinning and inner displacements and each slab's far face, which DFT holds as they are. r²SCAN+rVV10 in our DFT code (PAW, 480 eV, dipole correction) relaxed up to 6 Å on each side of the interface, and the same atoms of each slab alone, for up to three pairs of endings. The values are those of the pair with the highest work of separation less the cost of its two cuts, which is the potential's less what the bare slabs gain in DFT. Band edges are those of the unstrained bulk crystals in HSE06, plus any spin–orbit shift from r²SCAN in VASP, lined up by the atoms' potentials in each slab's middle, and followed to the interface along any field there.", "check_against_measurements": {"summary": "The barriers were compared with published measurements on 249 pairs, whatever face was measured and with a pair's two barriers related by its measured gap, and were 0.45 eV off for electrons and 0.53 for holes (root mean square), with the largest misses on wide gaps. Their differences between two substrates under one metal beat predicting none, though for electrons only narrowly without the gaps of over 5 eV, but those between two metals on one substrate didn't: they were 0.44 eV off against 0.38, though 70% of those measured at 0.2 eV or more had the right sign. The works were compared with those of 62 pairs, mostly from liquid drops on ceramics or glass and then raised by 28% (the median by which the solid metals' calculated surface energies exceed their liquids' measured surface tensions), and were 0.76 J/m² too high on average, most of all on nitrides, SiC and diamond, and their differences were worse than predicting none (1.04 against 0.54 J/m²). The dipole is unchecked. Where two metals' barriers were calculated to differ by 0.65 eV or more, the measured difference was typically a third of that, so a ranking of metals is the calculation's, and may not hold in real contacts. The 25 electron barriers that were calculated at 0.6 eV or less, with 1.5 eV or more for holes, were 0.5 eV too low on average. About a fifth of the library was added after this comparison: most of its magnets, ordered alloys and semimetals, every crystal of over 24 atoms, and those with Pr, Nd or a noble gas. Eleven electron barriers with those metals, seven of them Cr's, were then 0.77 eV off, or 0.43 without Cr on BN, which was 2.2 eV too low. Three more were stopped unfinished.", "properties": {"electron barrier": {"bar": "missed, with an error in a change of substrate of 0.63 eV, against a bar of 0.40 and 1.31 for predicting no change", "least_change_taken_as_resolved": "0.65 eV"}, "hole barrier": {"bar": "missed, with an error in a change of substrate of 0.80 eV, against a bar of 0.40 and 1.71 for predicting no change", "least_change_taken_as_resolved": "0.8 eV"}}, "failed": {"a barrier's change between two metals on one substrate": "an error of 0.44 eV, against a bar of 0.40 and 0.38 for predicting no change", "work of separation": "an error in a change of 1.04 J/m², against a bar of 0.45 and 0.54 for predicting no change"}}, "known_limit": "Against measurements of liquid metals on crystals with a gap, this method's works of separation did worse than predicting no change. They are those of ideal, clean faces, and can be many times the measured ones, above all on diamond, SiC and nitrides.", "warnings": ["Nothing tests how far the two crystals would react in time, or whether this interface could be grown. Other faces, endings or oxygen contents can give very different values."], "substrate": {"formula": "MoTe2", "space_group": "P6_3/mmc", "lattice_lengths_A": [3.546, 3.546, 14.239], "face": "(0001)", "cells_in_the_ending": 1, "outer_planes_before_relaxing": "Te, Mo at 1.8 Å", "on_the_relaxed_bare_face": "each element's outermost atom lies at a depth of 0.0 Å for Te and 1.8 Å for Mo", "hse06_gap_eV": 1.21, "r2scan_rvv10_gap_without_spin_orbit_coupling_eV": 0.9, "spin_orbit_coupling_included": true, "bare_ionisation_energy_eV": 5.14, "bare_electron_affinity_eV": 3.93}, "film": {"formula": "ZrRh3", "space_group": "Pm-3m", "lattice_lengths_A": [3.922, 3.922, 3.922], "face": "(111)", "cells_in_the_ending": 1, "outer_planes_before_relaxing": "ZrRh₃, ZrRh₃ at 2.3 Å", "on_the_relaxed_bare_face": "each element's outermost atom lies at a depth of 0.0 Å for Rh and 0.0 Å for Zr", "note": "The lattice lengths are the unstrained crystal's, and the bare levels the strained film's.", "bare_work_function_eV": 4.58}, "fit": "3 cells of ZrRh₃(111) on 7 of MoTe₂(0001), with [11-2] along [5-4-10], in 76.2 Å² and 156 atoms; the film is strained by −2.4% and −2.4% in the plane and +1.5% along its normal", "values": {"electron_barrier_eV": 0.42, "hole_barrier_eV": 0.79, "work_of_separation_J_per_m2": 1.66, "shortest_distance_across_A": 2.61, "interface_dipole_eV": 0.24}, "standard_errors": {}, "definitions": {"electron_barrier_eV": "The substrate's conduction edge less the Fermi level.", "hole_barrier_eV": "The Fermi level less the substrate's valence edge.", "work_of_separation_J_per_m2": "The energy to part the interface into two relaxed slabs, with the film still strained.", "shortest_distance_across_A": "The shortest distance between an atom of the substrate and one of the film.", "interface_dipole_eV": "How far joining raises the film's levels against the substrate's, from where a common vacuum level puts them."}, "search": ["the learned potential PET-MAD, with D3's dispersion, relaxed 32 placings, and has a work of separation of 1.86 J/m² for this one", "MoTe₂ ends, before relaxing and in one cell of its face, in Te, Mo at 1.8 Å", "ZrRh₃ ends, before relaxing and in one cell of its face, in ZrRh₃, ZrRh₃ at 2.3 Å"], "other_endings": [], "bonding": "shortest distance across 2.61 Å (Rh–Te, the film's atom first); contacts within 1.17 times their covalent radii and 0.7 Å of both atoms' shortest: Rh–Te 15.7 per nm² at 2.61–3.04 Å, Zr–Te 5.2 per nm² at 2.91–3.30 Å", "structure": {"cell_A": [[-1.773, 9.212, 0.0], [-7.092, -6.142, 0.0], [0.0, 0.0, 51.84]], "symbols": "Te Mo Te Te Mo Te Te Mo Te Te Mo Te Te Mo Te Te Mo Te Te Mo Te Te Mo Te Te Mo Te Te Mo Te Te Mo Te Te Mo Te Te Mo Te Te Mo Te Te Mo Te Te Mo Te Te Mo Te Te Mo Te Te Mo Te Te Mo Te Te Mo Te Te Mo Te Te Mo Te Te Mo Te Te Mo Te Te Mo Te Te Mo Te Te Mo Te Zr Rh Rh Rh Zr Rh Rh Rh Zr Rh Rh Rh Zr Rh Rh Rh Zr Rh Rh Rh Zr Rh Rh Rh Zr Rh Rh Rh Zr Rh Rh Rh Zr Rh Rh Rh Zr Rh Rh Rh Zr Rh Rh Rh Zr Rh Rh Rh Zr Rh Rh Rh Zr Rh Rh Rh Zr Rh Rh Rh Zr Rh Rh Rh Zr Rh Rh Rh Zr Rh Rh Rh", "substrate_atoms": 84, "positions_from_the_learned_potential_A": [[-3.55, -2.05, 6.56], [-5.33, -1.02, 8.35], [-3.55, -2.05, 10.14], [-5.32, -1.02, 13.62], [-3.55, -2.05, 15.42], [-5.32, -1.02, 17.21], [-3.55, -2.05, 20.74], [-5.32, -1.02, 22.53], [-3.55, -2.05, 24.33], [-5.3, -1.0, 27.81], [-3.56, -2.02, 29.63], [-5.36, -1.05, 31.48], [-5.32, 1.02, 6.56], [-7.1, 2.05, 8.35], [-5.32, 1.02, 10.14], [-7.09, 2.05, 13.62], [-5.32, 1.02, 15.42], [-7.09, 2.05, 17.21], [-5.32, 1.02, 20.74], [-7.09, 2.05, 22.53], [-5.32, 1.02, 24.33], [-7.05, 2.09, 27.84], [-5.31, 1.01, 29.64], [-7.12, 2.02, 31.43], [-1.78, 1.02, 6.56], [-3.55, 2.05, 8.35], [-1.78, 1.02, 10.14], [-3.55, 2.05, 13.62], [-1.77, 1.02, 15.42], [-3.55, 2.05, 17.21], [-1.77, 1.02, 20.74], [-3.55, 2.05, 22.53], [-1.77, 1.02, 24.33], [-3.55, 2.01, 27.82], [-1.79, 1.03, 29.64], [-3.56, 2.12, 31.47], [-3.55, 4.09, 6.56], [-5.33, 5.12, 8.35], [-3.55, 4.09, 10.14], [-5.32, 5.12, 13.62], [-3.55, 4.09, 15.42], [-5.32, 5.12, 17.21], [-3.55, 4.09, 20.74], [-5.32, 5.12, 22.53], [-3.55, 4.09, 24.33], [-5.36, 5.15, 27.83], [-3.6, 4.06, 29.55], [-5.27, 5.14, 31.43], [-7.1, 4.09, 6.56], [-7.1, -4.09, 8.35], [-7.1, 4.09, 10.14], [-7.09, -4.09, 13.62], [-7.09, 4.09, 15.42], [-7.09, -4.09, 17.21], [-7.09, 4.09, 20.74], [-7.09, -4.09, 22.53], [-7.09, 4.09, 24.33], [-7.09, -4.14, 27.84], [-7.09, 4.11, 29.67], [-7.12, -4.07, 31.47], [-7.1, -2.05, 6.56], [-1.78, 5.12, 8.35], [-7.1, -2.05, 10.14], [-1.77, 5.12, 13.62], [-7.09, -2.05, 15.42], [-1.77, 5.12, 17.21], [-7.09, -2.05, 20.74], [-1.77, 5.12, 22.53], [-7.09, -2.05, 24.33], [-1.77, 5.11, 27.79], [-7.02, -2.08, 29.56], [-1.77, 5.12, 31.18], [-1.78, 7.17, 6.56], [-1.78, -1.02, 8.35], [-1.78, 7.16, 10.14], [-1.77, -1.02, 13.62], [-1.77, 7.17, 15.42], [-1.77, -1.02, 17.21], [-1.77, 7.17, 20.74], [-1.77, -1.02, 22.53], [-1.77, 7.17, 24.33], [-1.81, -0.99, 27.81], [-1.78, 7.24, 29.54], [-1.74, -1.04, 31.43], [-6.47, 1.15, 45.26], [-2.93, 4.22, 45.28], [-5.58, 3.71, 45.28], [-3.81, 1.68, 45.28], [-4.11, 3.2, 43.03], [-7.65, 0.13, 43.03], [-5.0, 0.64, 43.03], [-6.77, 2.69, 43.03], [-1.75, 5.25, 40.75], [-5.29, 2.18, 40.75], [-2.63, 2.69, 40.75], [-4.4, 4.74, 40.75], [-6.48, 1.16, 38.5], [-2.93, 4.22, 38.46], [-5.58, 3.71, 38.46], [-3.81, 1.67, 38.46], [-4.11, 3.2, 36.13], [-7.65, 0.14, 36.2], [-5.0, 0.65, 36.2], [-6.76, 2.68, 36.18], [-7.06, 4.22, 34.0], [-5.28, 2.17, 33.87], [-2.62, 2.68, 33.88], [-4.42, 4.78, 33.9], [-1.15, 2.18, 45.26], [-4.7, -0.9, 45.28], [-7.35, -1.41, 45.28], [-5.59, -3.44, 45.28], [-5.88, -1.91, 43.03], [-2.34, 1.16, 43.03], [-6.77, -4.47, 43.03], [-1.45, 3.71, 43.03], [-3.52, 0.13, 40.75], [-7.06, -2.94, 40.75], [-4.4, -2.43, 40.75], [-6.18, -0.38, 40.75], [-1.15, 2.18, 38.5], [-4.7, -0.89, 38.46], [-7.36, -1.4, 38.47], [-5.59, -3.45, 38.46], [-5.88, -1.92, 36.13], [-2.33, 1.16, 36.2], [-6.77, -4.48, 36.19], [-1.45, 3.7, 36.2], [-1.75, 5.25, 34.05], [-7.09, -2.98, 33.9], [-4.41, -2.42, 33.86], [-6.17, -0.37, 33.89], [-4.7, 6.27, 45.26], [-8.25, 3.2, 45.28], [-2.03, -0.38, 45.28], [-2.04, 6.8, 45.28], [-2.34, 8.32, 43.03], [-5.88, 5.25, 43.03], [-3.22, 5.76, 43.03], [-3.22, -1.41, 43.03], [-7.06, 4.23, 40.75], [-3.52, 7.3, 40.75], [-7.95, 1.67, 40.75], [-0.86, 0.64, 40.75], [-4.7, 6.27, 38.5], [-8.25, 3.2, 38.46], [-2.04, -0.38, 38.47], [-2.04, 6.78, 38.47], [-2.34, 8.32, 36.14], [-5.88, 5.25, 36.18], [-3.23, 5.76, 36.2], [-3.22, -1.42, 36.2], [-3.51, 0.13, 34.06], [-3.53, 7.29, 33.88], [-7.9, 1.65, 33.9], [-0.86, 0.64, 33.88]], "relaxed_positions_A": [[-3.55, -2.05, 6.56], [-5.33, -1.02, 8.35], [-3.55, -2.05, 10.14], [-5.32, -1.02, 13.62], [-3.55, -2.05, 15.42], [-5.32, -1.02, 17.21], [-3.55, -2.05, 20.74], [-5.32, -1.02, 22.53], [-3.55, -2.05, 24.33], [-5.3, -0.99, 27.8], [-3.55, -2.0, 29.63], [-5.36, -1.04, 31.48], [-5.32, 1.02, 6.56], [-7.1, 2.05, 8.35], [-5.32, 1.02, 10.14], [-7.09, 2.05, 13.62], [-5.32, 1.02, 15.42], [-7.09, 2.05, 17.21], [-5.32, 1.02, 20.74], [-7.09, 2.05, 22.53], [-5.32, 1.02, 24.33], [-7.05, 2.09, 27.82], [-5.31, 1.01, 29.64], [-7.1, 2.04, 31.43], [-1.78, 1.02, 6.56], [-3.55, 2.05, 8.35], [-1.78, 1.02, 10.14], [-3.55, 2.05, 13.62], [-1.77, 1.02, 15.42], [-3.55, 2.05, 17.21], [-1.77, 1.02, 20.74], [-3.55, 2.05, 22.53], [-1.77, 1.02, 24.33], [-3.56, 2.04, 27.81], [-1.81, 1.05, 29.64], [-3.57, 2.13, 31.48], [-3.55, 4.09, 6.56], [-5.33, 5.12, 8.35], [-3.55, 4.09, 10.14], [-5.32, 5.12, 13.62], [-3.55, 4.09, 15.42], [-5.32, 5.12, 17.21], [-3.55, 4.09, 20.74], [-5.32, 5.12, 22.53], [-3.55, 4.09, 24.33], [-5.36, 5.17, 27.82], [-3.61, 4.08, 29.56], [-5.29, 5.15, 31.43], [-7.1, 4.09, 6.56], [-7.1, -4.09, 8.35], [-7.1, 4.09, 10.14], [-7.09, -4.09, 13.62], [-7.09, 4.09, 15.42], [-7.09, -4.09, 17.21], [-7.09, 4.09, 20.74], [-7.09, -4.09, 22.53], [-7.09, 4.09, 24.33], [-7.11, -4.12, 27.83], [-7.1, 4.12, 29.65], [-7.12, -4.06, 31.45], [-7.1, -2.05, 6.56], [-1.78, 5.12, 8.35], [-7.1, -2.05, 10.14], [-1.77, 5.12, 13.62], [-7.09, -2.05, 15.42], [-1.77, 5.12, 17.21], [-7.09, -2.05, 20.74], [-1.77, 5.12, 22.53], [-7.09, -2.05, 24.33], [-1.77, 5.13, 27.79], [-7.03, -2.06, 29.56], [-1.77, 5.14, 31.17], [-1.78, 7.17, 6.56], [-1.78, -1.02, 8.35], [-1.78, 7.16, 10.14], [-1.77, -1.02, 13.62], [-1.77, 7.17, 15.42], [-1.77, -1.02, 17.21], [-1.77, 7.17, 20.74], [-1.77, -1.02, 22.53], [-1.77, 7.17, 24.33], [-1.8, -0.98, 27.81], [-1.78, 7.25, 29.55], [-1.73, -1.02, 31.45], [-6.47, 1.15, 45.28], [-2.93, 4.22, 45.3], [-5.57, 3.71, 45.3], [-3.81, 1.67, 45.3], [-4.11, 3.2, 43.05], [-7.65, 0.13, 43.05], [-4.99, 0.64, 43.05], [-6.76, 2.68, 43.05], [-1.74, 5.24, 40.77], [-5.29, 2.17, 40.77], [-2.63, 2.68, 40.77], [-4.4, 4.73, 40.77], [-6.48, 1.15, 38.52], [-2.93, 4.21, 38.48], [-5.58, 3.71, 38.47], [-3.81, 1.66, 38.48], [-4.11, 3.19, 36.13], [-7.64, 0.13, 36.22], [-5.01, 0.64, 36.21], [-6.76, 2.68, 36.2], [-7.06, 4.22, 34.02], [-5.28, 2.17, 33.79], [-2.62, 2.67, 33.89], [-4.42, 4.78, 33.9], [-1.15, 2.17, 45.28], [-4.7, -0.9, 45.3], [-7.35, -1.41, 45.3], [-5.58, -3.45, 45.3], [-5.88, -1.92, 43.05], [-2.33, 1.15, 43.05], [-6.77, -4.48, 43.05], [-1.45, 3.7, 43.05], [-3.52, 0.12, 40.77], [-7.06, -2.95, 40.77], [-4.4, -2.43, 40.77], [-6.17, -0.39, 40.77], [-1.15, 2.17, 38.52], [-4.71, -0.9, 38.48], [-7.35, -1.41, 38.48], [-5.59, -3.45, 38.47], [-5.88, -1.93, 36.14], [-2.32, 1.15, 36.22], [-6.77, -4.49, 36.2], [-1.45, 3.69, 36.21], [-1.75, 5.24, 34.08], [-7.09, -2.98, 33.9], [-4.42, -2.42, 33.83], [-6.19, -0.38, 33.89], [-4.69, 6.27, 45.28], [-8.25, 3.19, 45.3], [-2.03, -0.39, 45.3], [-2.04, 6.79, 45.3], [-2.34, 8.32, 43.05], [-5.88, 5.25, 43.05], [-3.22, 5.76, 43.05], [-3.22, -1.41, 43.05], [-7.06, 4.22, 40.77], [-3.52, 7.29, 40.77], [-7.95, 1.66, 40.77], [-0.86, 0.64, 40.77], [-4.7, 6.26, 38.52], [-8.25, 3.19, 38.48], [-2.04, -0.39, 38.48], [-2.04, 6.79, 38.48], [-2.34, 8.32, 36.15], [-5.88, 5.24, 36.2], [-3.23, 5.76, 36.21], [-3.22, -1.43, 36.22], [-3.52, 0.12, 34.1], [-3.53, 7.28, 33.89], [-7.9, 1.65, 33.92], [-0.85, 0.63, 33.84]], "largest_force_eV_per_A": 0.024}, "run_times": ["structure search with the learned potential PET-MAD and D3 (156 atoms): 248 s on 16 vCPUs (AMD EPYC).", "r²SCAN+rVV10 potentials and edges of a bulk crystal in our DFT code (6 atoms): 4 s on 16 vCPUs (AMD EPYC).", "HSE06 band edges of a bulk crystal in our DFT code (6 atoms): 31 s on 16 vCPUs (Intel Xeon).", "r²SCAN+rVV10 relaxation of a slab in our DFT code, 3 runs (72 to 156 atoms): 56 to 606 s each on 16 vCPUs (AMD EPYC, Intel Xeon).", "r²SCAN+rVV10 single point of a slab in our DFT code (156 atoms): 742 s on 60 vCPUs (Intel Xeon).", "r²SCAN+rVV10 single point of a slab in our DFT code, 2 runs (72 to 84 atoms): 103 to 138 s each on 16 vCPUs (AMD EPYC, Intel Xeon)."]}